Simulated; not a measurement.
{"formula": "Zr4Ni7Ge6", "space_group": "Im-3m", "property": "orbital make-up of the electronic states", "method": {"name": "r²SCAN, with Löwdin's projections of the states", "program": "our DFT code", "known_error": "In our tests on 61 crystals, our DFT code and VASP agreed within 0.05 eV on a centre and 1 point on a share nine times in ten, but another choice of orbitals often changes a share by 10 to 60% of itself, and typically moves a centre by 0.1 eV, or by 0.3 for an early metal's d and 0.7 for a metal's p."}, "notes": ["Our DFT code projects the states on free atoms' orbitals, made orthogonal by Löwdin's method, and our own script averages over energy, so counts and shares are approximate.", "A shell's centre is the mean energy of the middle 80% of its filled states, over all its element's atoms, and its marks are the means around their 10% and 90% points. Its count includes its share of the bonds, so a formally empty shell has one too.", "Energies are from the Fermi level, and states are counted down to −12 eV, or −17 for Zr 4d, Ge 4s and Ge 4p. A shell may have gaps between its marks, so its centre is a mean and needn't be a level. Weight in a distant band can pull a mark far out, and the centre too.", "Densities of states are of both spins, and are converged to about 5%, except beside narrow peaks and in dips. Those at the Fermi level are averaged over about 0.1 eV, so beside a steep edge they take in its tail.", "The rest of the states lies in shells that aren't named, such as most elements' outer s, or in no orbital, as between the atoms. Most metals' empty p shells aren't projected on, so their neighbours' counts and shares take in part of that weight."], "caution": "The crystal's structure or ground state is in some doubt; see the notes after the results.", "structure": {"cell": {"a": 7.899}, "sites": [["Zr", "8c", 0.25, 0.25, 0.25], ["Ni", "2a", 0, 0, 0], ["Ni", "12d", 0.25, 0, 0.5], ["Ge", "12e", 0.3174, 0, 0]], "relaxed_in": "r²SCAN", "starting_structure": "a guess, made by putting other elements into another crystal's structure, and relaxing or resizing it with learned potentials"}, "values": {"filled_shells": {"Zr 4d": {"electrons_per_atom": 3.2, "centre_eV": -2.84, "lower_mark_eV": -6.9, "upper_mark_eV": -0.4}, "Ni 3d": {"electrons_per_atom": 8.8, "centre_eV": -2.38, "lower_mark_eV": -3.8, "upper_mark_eV": -1.0}, "Ge 4s": {"electrons_per_atom": 1.4, "centre_eV": -9.48, "lower_mark_eV": -11.3, "upper_mark_eV": -4.9}, "Ge 4p": {"electrons_per_atom": 3.1, "centre_eV": -3.88, "lower_mark_eV": -6.7, "upper_mark_eV": -1.3}}, "states_at_the_fermi_level_per_eV_per_atom": 0.72, "mean_states_per_eV_per_atom_in_ranges_from_the_fermi_level": {"−1.5 to 0 eV": 0.64, "−0.3 to 0 eV": 0.62, "0 to 0.3 eV": 0.72, "0 to 1.5 eV": 0.43}, "shares_at_the_fermi_level_percent": {"Ni 3d": 50, "Zr 4d": 31, "Ge 4p": 15, "Ge 4s": 1, "the rest": 3}, "states_at_the_fermi_level_per_eV_per_atom_of_its_element": {"Zr 4d": 0.97, "Ni 3d": 0.88, "Ge 4s": 0.027, "Ge 4p": 0.3}}, "ground_state": {"method": "r²SCAN", "program": "our DFT code", "energy_above_hull_meV_per_atom": 60, "magnetic_order": "ferromagnetic"}, "notes_on_the_results": {"notes": ["Within 1.5 eV of the Fermi level the density of states, per eV and atom and averaged over about 0.1 eV, is highest (1.08) at the lower end of that range. Within 1.5 eV of the Fermi level it is lowest (0.20) at +0.70 eV.", "The remaining notes are on the crystal's structure and ground state.", "DFT often gives a metal weak moments that the real one lacks, so this one's may not be real."]}, "run_times": {"this_property": ["Our DFT code, r²SCAN single point with density of states (17 atoms, 7×7×7 k-mesh, 12×12×12 k-mesh for the density of states, spin-polarised): 40 s on 16 vCPUs (AMD EPYC)."]}}